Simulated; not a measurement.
{"formula": "PbIrCl6", "space_group": "P-1", "property": "orbital make-up of the electronic states", "method": {"name": "r²SCAN+rVV10, with Löwdin's projections of the states", "program": "our DFT code", "known_error": "In our tests on 61 crystals, our DFT code and VASP agreed within 0.05 eV on a centre and 1 point on a share nine times in ten, but another choice of orbitals often changes a share by 10 to 60% of itself, and typically moves a centre by 0.1 eV, or by 0.3 for an early metal's d and 0.7 for a metal's p."}, "notes": ["Our DFT code projects the states on free atoms' orbitals, made orthogonal by Löwdin's method, and our own script averages over energy, so counts and shares are approximate.", "A shell's centre is the mean energy of the middle 80% of its filled states, over all its element's atoms, and its marks are the means around their 10% and 90% points. Its count includes its share of the bonds, so a formally empty shell has one too.", "Energies are from the valence-band top, and states are counted down to −12 eV, or −17 for Pb 6s, Pb 6p and Cl 3p. A shell may have gaps between its marks, so its centre is a mean and needn't be a level. Weight in a distant band can pull a mark far out, and the centre too.", "The shares of the highest filled and the lowest empty state are means over any states that are degenerate with them. Those within 0.3 eV can differ, since a flatter band nearby can outweigh that state.", "The rest of the states lies in shells that aren't named, such as most elements' outer s, or in no orbital, as between the atoms. Most metals' empty p shells aren't projected on, so their neighbours' counts and shares take in part of that weight.", "These states are calculated without spin–orbit coupling, which would split Ir 5d and Pb 6p, and could mix or swap the make-up of the band edges.", "The remaining notes are on the crystal's structure and ground state.", "The ground state's band edges weren't searched for again with spin–orbit coupling, so its gap with that may be too wide. The ground state's two gaps alone don't show whether spin–orbit coupling has inverted the bands.", "Without a U, the gap in r²SCAN+rVV10 of a compound with moments on an open d shell can be several times too narrow.", "The magnetic orders were compared without spin–orbit coupling, which is strong on Ir, and can change which is lowest.", "r²SCAN+rVV10 can choose the wrong magnetic order, or give one to a crystal that really has none."], "caution": "The crystal's structure or ground state is in some doubt; see the notes after the results.", "structure": {"cell": {"a": 6.235, "b": 6.3, "c": 10.225, "alpha": 88.15, "beta": 87.53, "gamma": 82.96}, "sites": [["Pb", "2i", 0.0687, 0.4821, 0.7585], ["Ir", "1a", 0, 0, 0], ["Ir", "1h", 0.5, 0.5, 0.5], ["Cl", "2i", 0.0991, 0.0516, 0.2115], ["Cl", "2i", 0.1641, 0.6991, 0.4885], ["Cl", "2i", 0.2059, 0.6625, 0.007], ["Cl", "2i", 0.3002, 0.1462, 0.9152], ["Cl", "2i", 0.3405, 0.2028, 0.5696], ["Cl", "2i", 0.4958, 0.402, 0.2802]], "relaxed_in": "r²SCAN+rVV10", "starting_structure": "a guess, made by putting other elements into another crystal's structure, and relaxing or resizing it with learned potentials"}, "values": {"filled_shells": {"Pb 6s": {"electrons_per_atom": 2.0, "centre_eV": -6.68, "lower_mark_eV": -7.9, "upper_mark_eV": -1.9}, "Pb 6p": {"electrons_per_atom": 1.2, "centre_eV": null, "lower_mark_eV": null, "upper_mark_eV": -1.2}, "Ir 5d": {"electrons_per_atom": 7.1, "centre_eV": -3.19, "lower_mark_eV": -5.4, "upper_mark_eV": -0.3}, "Cl 3p": {"electrons_per_atom": 5.3, "centre_eV": -2.79, "lower_mark_eV": -5.2, "upper_mark_eV": -1.1}}, "shares_within_0.3_eV_of_the_valence_band_top_percent": {"Cl 3p": 48, "Ir 5d": 47, "Pb 6s": 3, "Pb 6p": 2, "the rest": 1}, "shares_within_0.3_eV_of_the_conduction_band_bottom_percent": {"Ir 5d": 54, "Cl 3p": 43, "Pb 6p": 1, "Pb 6s": 1, "the rest": 1}, "shares_of_the_highest_filled_state_percent": {"Cl 3p": 51, "Ir 5d": 42, "Pb 6s": 6, "the rest": 1}, "shares_of_the_lowest_empty_state_percent": {"Ir 5d": 58, "Cl 3p": 40, "Pb 6p": 1, "the rest": 1}}, "ground_state": {"method": "r²SCAN+rVV10", "program": "our DFT code", "energy_above_hull_meV_per_atom": 0, "magnetic_order": "antiferromagnetic", "kind_of_order_is_decided_in_this_method": false}, "notes_on_the_results": {"notes": ["Part of Pb 6p lies far down, among the s bands, which pull its lower mark down to −15.4 eV, and can pull its centre too, which comes out at −5.18 eV, so neither is given as a value.", "The remaining notes are on the crystal's structure and ground state.", "The crystal's relaxation began in space group C2/c with 16 atoms in the primitive cell, and didn't keep that symmetry.", "The magnetic order is undecided, since the lowest states are too close to rank with confidence.", "Spin–orbit coupling takes the ground state's largest spin moment from 0.48 to 0.29 μB."]}, "run_times": {"this_property": ["Our DFT code, r²SCAN+rVV10 single point with density of states (32 atoms, 45 k-points, 324-point k-mesh for the density of states, spin-polarised): 15 min on 16 vCPUs (Intel Xeon)."]}}